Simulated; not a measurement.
{"title": "Diffusion of Mo through TaB₂, as an interstitial", "series": ["Guests in TaB₂, between the sites", "Mo in conducting borides, oxides and phosphides, between the sites"], "method": "Plane-wave PAW DFT in our DFT code, in a neutral periodic cell of the ideal crystal, of fixed size, at 0 K, with no zero-point energy or spin–orbit coupling. The learned potential PET-OMat-S 1.0 proposed starting structures, and gives none of the values. r²SCAN relaxed them with quicker settings: a 2×2×2 k-mesh, a smearing of 0.2 eV, coarser grids, larger cores for a host's late metals, and plane waves that fade out around 390 eV. r²SCAN's energies are single points at those structures, on a 6×6×5 mesh (interpolated from a coarser one) with that cutoff at 450 eV and a search for lower electronic and magnetic states, and are extrapolated from a smearing of 0.1 eV to none. PBEsol, RPBE and optB86b-vdW gave single points on the coarse mesh, with spin only where r²SCAN has moments and with those structures stretched to each one's own lattice, and take r²SCAN's correction for the mesh. HSE06 did likewise at r²SCAN's lattice, for r²SCAN's lowest form and highest saddle alone, though a hybrid on so coarse a mesh is unreliable in a conductor. Tantalum has 13 valence electrons.", "search": "The potential found 27 forms and tried 106 paths between them. r²SCAN then made 35 relaxations, screened the saddles that could matter by single points, and made 29 climbing-image elastic bands, from bent starts. No saddle's vibrations were calculated. The search lets the guest push out a host atom that stays near, but adds no other defect to the ideal crystal. This is diffusion through the perfect lattice, while in a real film grain boundaries are often much faster.", "definitions": "The migration barrier is the highest saddle of the lowest path found on which the guest can travel without end, over the defect's lowest form. The highest saddle over the guest's own element is the solution energy plus the barrier. The guest comes from body-centred cubic Mo. A relaxation volume is by how much the defect would swell the crystal at a fixed shape (which the bulk modulus also assumes), and directions are on the conventional cell's three axes.", "known_errors": "Interstitials' barriers in compounds haven't been checked against measurements. In tests, a final mesh 1.6 times as dense moved 9 barriers by 0.01 eV on average (0.4% of their size, and 0.03 eV at most), and 21 vacancies' formation energies by 0.03 eV on average (1.4% of their size, and 0.13 eV at most). Cells of twice the size moved 14 barriers by 0.09 eV on average (3.0% of their size, and 0.39 eV at most), and 12 vacancies' formation energies by 0.07 eV on average (2.3% of their size, and 0.29 eV at most). VASP in our DFT code's place moved 7 barriers by 0.01 eV on average (0.3% of their size, and 0.02 eV at most), and 4 vacancies' formation energies by 0.01 eV on average (0.3% of their size, and 0.02 eV at most). The search can miss a lower path or form. Of 53 routes that a test searched again, twice as hard and with other potentials, 4 ended with a saddle or a resting form over 0.1 eV lower, and 2 with one that much higher, by up to 23% of the barrier. ", "host": {"name": "TaB₂", "structure": "AlB₂ type", "space_group": "P6/mmm (191)", "r²SCAN lattice constants, Å": [3.09, 3.09, 3.304], "r²SCAN bulk modulus, GPa": 315, "supercell": "192 sites, at least 12.36 Å from their images", "formation energy, eV per atom": {"r²SCAN": -0.68, "PBEsol": -0.71, "RPBE": -0.63, "optB86b-vdW": -0.66}, "r²SCAN mean Bader charges, e": {"Ta": 1.52, "B": -0.76}}, "values": {"migration barrier, eV": {"r²SCAN": 2.74, "PBEsol": 2.8, "RPBE": 2.6, "optB86b-vdW": 2.63, "HSE06": 2.83}, "solution energy, eV": {"r²SCAN": 9.44, "PBEsol": 9.62, "RPBE": 8.88, "optB86b-vdW": 9.2}, "highest saddle over the guest's own element, eV": {"r²SCAN": 12.18, "PBEsol": 12.41, "RPBE": 11.48, "optB86b-vdW": 11.83}, "directions": "That barrier is for travel within the (0 0 1) plane or any equivalent.", "migration barrier in all three dimensions (an upper bound), eV": {"r²SCAN": 3.15, "PBEsol": 2.9, "RPBE": 3.11, "optB86b-vdW": 2.94}, "with the guest never resting on a host atom's site": {"lowest such form over the lowest of all, eV": {"PBEsol": 1.97, "RPBE": 1.7, "optB86b-vdW": 1.71}, "migration barrier from that form, eV": {"PBEsol": 0.82, "RPBE": 1.29, "optB86b-vdW": 1.1}}}, "rates": {"about": "Each is log₁₀ of a rate in s⁻¹, as ν exp(−E/kT) with that functional's energy. ν is 18 THz, the frequency in a sine-shaped well of the limiting hop's r²SCAN height, length and mass. That leaves out the entropy and the number of equivalent hops, which can add two or more decades, and an error of 0.1 eV is 0.75 decades at 400 °C.", "one interstitial's passages over the highest saddle": {"100 °C": {"r²SCAN": -23.8, "PBEsol": -24.5, "RPBE": -21.9, "optB86b-vdW": -22.3}, "400 °C": {"r²SCAN": -7.3, "PBEsol": -7.7, "RPBE": -6.2, "optB86b-vdW": -6.4}, "800 °C": {"r²SCAN": 0.4, "PBEsol": 0.1, "RPBE": 1.0, "optB86b-vdW": 0.9}}}, "the lowest form, in r²SCAN": {"form": "The guest is on a site of B, 0.05 Å from its centre. Empty or shared site: B (1.7 Å from the guest). An atom of B (2.0 Å from the guest) lies off the sites, 1.55 Å from an atom of B. An atom of B (2.0 Å from the guest) lies off the sites, 1.55 Å from an atom of B.", "guest's nearest atoms' distances, Å": {"B": [2.01, 2.01, 2.05, 2.05]}, "guest's moment, μB": 0.0, "relaxation volume, Å³": 27.9, "atoms around the guest (x y z from it, Å)": "B 1.70 1.07 0.00; B -1.71 1.07 0.00; B 0.00 -1.89 0.78; B 0.00 -1.89 -0.78; Ta 0.00 1.91 1.83; Ta 0.00 1.91 -1.83; Ta 1.63 -0.86 1.91; Ta 1.63 -0.86 -1.91; Ta -1.64 -0.86 1.91; Ta -1.64 -0.86 -1.91; B 1.43 -2.61 0.00; B -1.43 -2.61 0.00; B 3.10 0.05 0.00; B -3.10 0.05 0.00; B 1.57 2.77 0.00; B -1.57 2.77 0.00; B 0.00 0.05 3.37; B 0.00 0.05 -3.37; B 3.02 -1.72 0.00; B -3.02 -1.72 0.00"}, "the highest saddle, in r²SCAN": {"on a hop in which": "an atom of B moves 1.88 Å", "guest's nearest atoms' distances, Å": {"B": [2.15, 2.24, 2.24, 2.3, 2.46, 2.51], "Ta": [2.53, 2.55, 2.56, 2.65]}, "guest's moment, μB": 0.0, "relaxation volume, Å³": 31.2, "atoms around the guest (x y z from it, Å)": "B 2.00 0.40 0.66; B -0.58 -2.00 0.83; B -0.60 -2.04 -0.70; B -2.19 0.71 0.07; B 2.36 -0.54 -0.47; B 0.82 2.37 0.12; Ta -0.75 1.67 -1.74; Ta 0.93 -1.25 -2.02; Ta 0.93 -1.07 2.13; Ta -0.72 1.68 1.92; B 0.77 -2.90 0.04; Ta -2.25 -1.08 -1.77; Ta -2.25 -1.03 1.89; B 2.39 -2.16 -0.04; Ta 2.34 1.48 -1.65; B -2.24 2.48 0.08; B -0.69 -0.21 -3.34; B -0.69 3.35 0.08; B -2.06 -2.80 0.07; B 0.86 0.68 -3.32"}, "path": {"about": "Energies here are r²SCAN's with the quicker settings, over form A, which is the lowest with the final ones. These hops can be repeated without end, and each round advances the guest by 1.55 Å along [0 1 0] on average.", "forms": {"A": {"energy, eV": 0.0, "form": "The guest is on a site of B, 0.05 Å from its centre. Empty or shared site: B (1.7 Å from the guest). An atom of B (2.0 Å from the guest) lies off the sites, 1.55 Å from an atom of B. An atom of B (2.0 Å from the guest) lies off the sites, 1.55 Å from an atom of B."}, "B": {"energy, eV": 1.58, "form": "The guest lies off the sites, 0.91 Å from the nearest. Empty or shared sites: B (0.9 Å from the guest), B (0.9 Å from the guest), B (2.2 Å from the guest), B (2.2 Å from the guest). An atom of B (2.3 Å from the guest) lies off the sites, 1.53 Å from an atom of B. An atom of B (2.3 Å from the guest) lies off the sites, 1.53 Å from an atom of B. An atom of B (2.3 Å from the guest) lies off the sites, 1.53 Å from an atom of B. An atom of B (2.3 Å from the guest) lies off the sites, 1.53 Å from an atom of B."}, "C": {"energy, eV": 0.42, "form": "The guest is on a site of B, 0.1 Å from its centre. An atom of B (2.0 Å from the guest) lies off the sites, 1.65 Å from an atom of B."}, "D": {"energy, eV": 0.68, "form": "The guest is on a site of B, 0.06 Å from its centre. An atom of B (2.1 Å from the guest) lies off the sites, 1.6 Å from an atom of B."}}, "hops": [{"from": "A", "to": "B", "in which": "an atom of B moves 1.88 Å", "top, eV": 2.58}, {"from": "B", "to": "A", "in which": "an atom of B moves 1.88 Å", "top, eV": 2.58}, {"from": "A", "to": "C", "in which": "an atom of B moves 0.69 Å and an atom of B moves 0.61 Å", "top, eV": 0.61}, {"from": "C", "to": "D", "in which": "an atom of B moves 1.63 Å", "top, eV": 1.2}, {"from": "D", "to": "C", "in which": "an atom of B moves 1.63 Å", "top, eV": 1.2}, {"from": "C", "to": "A", "in which": "an atom of B moves 0.69 Å and an atom of B moves 0.61 Å", "top, eV": 0.61}]}, "notes_on_the_results": {"doubts": ["In r²SCAN this ideal crystal would gain by forming vacancies at any chemical potentials, so a real one probably differs from it, and nothing is given for an equilibrium."]}, "run_times": ["r²SCAN relaxation of the perfect supercell, in our DFT code (192 atoms): 106 s on 16 vCPUs (AMD EPYC).", "r²SCAN single points at the full cutoff, on the fine mesh with a search for lower electronic states, and on the coarse mesh, in our DFT code (192 atoms): 583 s on 16 vCPUs (AMD EPYC).", "single points in PBEsol, RPBE, optB86b-vdW, in our DFT code (192 atoms): 155 s on 8 vCPUs (AMD EPYC).", "relaxations of a reference crystal or molecule in each functional, in our DFT code, 8 runs (1 to 36 atoms): 5 to 37 s each on 8 vCPUs (AMD EPYC).", "a search for forms and paths with the learned potential PET-OMat-S 1.0, which only proposes structures (193 atoms): 2,927 s on 8 vCPUs (AMD EPYC).", "a stretch of the search for the lowest path, which is many r²SCAN relaxations and elastic bands, in our DFT code, 10 runs (193 atoms): 2,848 to 4,702 s each on 16 vCPUs (AMD EPYC, Intel Xeon).", "a stretch of the search for the lowest path, which is many r²SCAN relaxations and elastic bands, in our DFT code (193 atoms): 124 s on one H100.", "r²SCAN single points at the full cutoff, on the fine mesh with a search for lower electronic states, and on the coarse mesh, in our DFT code, 8 runs (193 atoms): 36 to 47 s each on one H100.", "single points in PBEsol, RPBE, optB86b-vdW, in our DFT code (193 atoms): 58 s on one H100.", "single points in HSE06, in our DFT code (193 atoms): 65 s on one H100."]}